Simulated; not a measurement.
{"material": "Pna2₁ ZnGeN₂(010) on C222₁ Y₃TaO₇(010)", "family": "junctions of semiconductors and insulators", "design": {"substrate": "Y3TaO7", "film": "ZnGeN2", "fit": 1}, "method": "One abrupt interface between two stoichiometric slabs in vacuum, at 0 K, with the film strained to the substrate. Indices are on the axes of each space group's standard setting. Each crystal was relaxed beforehand in r²SCAN+rVV10 in VASP. The learned potential PET-MAD ranked its faces and endings, and with D3 chose the arrangement, and but for magnetic metals and some other magnets set the film's thinning and inner displacements and each slab's far face, which DFT holds as they are. r²SCAN+rVV10 in our DFT code (PAW, 480 eV, dipole correction) relaxed up to 6 Å on each side of the interface, and the same atoms of each slab alone, for up to three pairs of endings. The values are those of the pair with the highest work of separation less the cost of its two cuts, which is the potential's less what the bare slabs gain in DFT. Band edges are those of the unstrained bulk crystals in HSE06, plus any spin–orbit shift from r²SCAN in VASP, lined up by the atoms' potentials in each slab's middle, and followed to the interface along any field there.", "check_against_measurements": {"summary": "The valence offsets were compared with published measurements on 103 pairs, whatever face was measured, and the conduction offsets on 40, many of them derived from measured gaps. They were 0.91 and 0.93 eV off (root mean square). Half of the valence offsets were within 0.38 eV, but 19 missed by over 1 eV, and the worst by 3.9 eV. Sorted afterwards, those with a face that is said to be made neutral by a partly filled plane, or with a warning of a field, did no better than predicting no change, and those with a gap of over 6 eV were about 1.2 eV off. The work and the dipole are unchecked. About a fifth of the library was added after this comparison: most of its magnets, ordered alloys and semimetals, every crystal of over 24 atoms, and those with Pr, Nd or a noble gas.", "properties": {"valence offset": {"bar": "missed, with a mean error in a change of 0.92 eV, against a bar of 0.35 and 1.76 for predicting no change", "least_change_taken_as_resolved": "0.95 eV"}, "conduction offset": {"bar": "missed, with a mean error in a change of 0.70 eV, against a bar of 0.35 and 1.42 for predicting no change", "least_change_taken_as_resolved": "0.95 eV"}}}, "warnings": ["Nothing tests how far the two crystals would react in time, or whether this interface could be grown. Other faces, endings or oxygen contents can give very different values."], "caution": "Some of these results are doubtful; see the notes after them.", "substrate": {"formula": "Y3TaO7", "space_group": "C222_1", "lattice_lengths_A": [7.451, 10.467, 7.424], "face": "(010)", "cells_in_the_ending": 1, "outer_planes_before_relaxing": "O, Y₂ at 1.3 Å, O₅ at 2.5 Å (the cut goes through a plane of O₆, and leaves it partly filled, with O)", "on_the_relaxed_bare_face": "each element's outermost atom lies at a depth of 0.0 Å for O, 1.3 Å for Y and 3.5 Å for Ta", "hse06_gap_eV": 5.07, "r2scan_rvv10_gap_without_spin_orbit_coupling_eV": 4.06, "spin_orbit_coupling_included": true, "bare_ionisation_energy_eV": 7.04, "bare_electron_affinity_eV": 1.97}, "film": {"formula": "ZnGeN2", "space_group": "Pna2_1", "lattice_lengths_A": [5.439, 6.42, 5.182], "face": "(010)", "cells_in_the_ending": 1, "outer_planes_before_relaxing": "ZnGeN₂, ZnGeN₂ at 1.7 Å", "on_the_relaxed_bare_face": "each element's outermost atom lies at a depth of 0.0 Å for N, 0.3 Å for Zn and 0.4 Å for Ge", "note": "The lattice lengths are the unstrained crystal's, and the bare levels the strained film's.", "hse06_gap_eV": 3.26, "r2scan_rvv10_gap_without_spin_orbit_coupling_eV": 2.27, "spin_orbit_coupling_included": true, "bare_ionisation_energy_eV": 6.95, "bare_electron_affinity_eV": 3.69}, "fit": "2 cells of ZnGeN₂(010) on 1 of Y₃TaO₇(010), with [10-1] along [001], in 55.3 Å² and 184 atoms; the film is strained by +1.5% and −3.3% in the plane and +1.0% along its normal", "values": {"valence_offset_eV": 0.58, "conduction_offset_eV": -1.22, "work_of_separation_J_per_m2": 1.42, "shortest_distance_across_A": 1.77, "interface_dipole_eV": 0.5, "alignment": "straddling (type I), with the lower conduction edge in ZnGeN₂ and the higher valence edge in ZnGeN₂"}, "standard_errors": {}, "definitions": {"valence_offset_eV": "The film's valence edge less the substrate's.", "conduction_offset_eV": "The film's conduction edge less the substrate's.", "work_of_separation_J_per_m2": "The energy to part the interface into two relaxed slabs, with the film still strained.", "shortest_distance_across_A": "The shortest distance between an atom of the substrate and one of the film.", "interface_dipole_eV": "How far joining raises the film's levels against the substrate's, from where a common vacuum level puts them."}, "search": ["the learned potential PET-MAD, with D3's dispersion, relaxed 32 placings of 2 pairs of endings, and has a work of separation of 1.48 J/m² for this one", "Y₃TaO₇ ends, before relaxing and in one cell of its face, in O, Y₂ at 1.3 Å, O₅ at 2.5 Å (the cut goes through a plane of O₆, and leaves it partly filled, with O)", "ZnGeN₂ ends, before relaxing and in one cell of its face, in ZnGeN₂, ZnGeN₂ at 1.7 Å"], "other_endings": ["in the same DFT with ZnGeN₂ ending in another arrangement of the same planes, which ranks 0.07 J/m² behind: valence offset +0.43 eV, conduction offset −1.37 eV, dipole +0.30 eV and work of separation 1.39 J/m², with a bare ionisation energy of 6.91 eV for ZnGeN₂ and Ge–O nearest across (its joined cell's furthest atom, of O, moved 1.12 Å)"], "bonding": "shortest distance across 1.77 Å (Ge–O, the film's atom first); contacts within 1.17 times their covalent radii and 0.7 Å of both atoms' shortest: Ge–O 1.8 per nm² at 1.77 Å, N–Y 3.6 per nm² at 2.40–2.53 Å", "structure": {"cell_A": [[7.424, 0.0, 0.0], [0.0, 7.451, 0.0], [0.0, 0.0, 56.0]], "symbols": "O Y Y O O O O O O Y Y Ta Ta O O O O O O O Y Y Y Y O O O O O O O Y Y Ta Ta O O O O O O O Y Y Y Y O O O O O O O Y Y Ta Ta O O O O O O O Y Y Y Y O O O O O O O Y Y Ta Ta O O O O O O Y Y O N Ge Zn N N Zn Ge N N Ge Zn N N Zn Ge N N Ge Zn N N Zn Ge N N Ge Zn N N Zn Ge N N Ge Zn N N Zn Ge N N Ge Zn N N Zn Ge N N Ge Zn N N Zn Ge N N Ge Zn N N Zn Ge N N Ge Zn N N Zn Ge N N Ge Zn N N Zn Ge N N Ge Zn N N Zn Ge N N Ge Zn N N Zn Ge N", "substrate_atoms": 88, "positions_from_the_learned_potential_A": [[1.86, 7.44, 7.08], [1.82, 5.82, 8.36], [1.9, 1.61, 8.36], [1.86, 3.72, 9.1], [7.25, 5.87, 9.41], [3.88, 1.57, 9.4], [3.83, 5.86, 9.37], [7.31, 1.58, 9.36], [1.86, 7.45, 9.98], [3.6, 3.93, 10.63], [0.11, 3.52, 10.63], [3.77, 0.02, 10.54], [7.37, 7.42, 10.54], [5.57, 7.45, 11.31], [0.18, 1.53, 11.92], [3.53, 5.93, 11.92], [3.42, 1.3, 12.0], [0.3, 6.17, 12.01], [5.57, 3.73, 11.72], [1.85, 3.73, 11.98], [5.52, 1.73, 13.02], [5.62, 5.72, 13.02], [1.8, 1.94, 13.39], [1.91, 5.51, 13.39], [5.57, 0.0, 14.39], [1.86, 0.0, 14.49], [7.12, 2.35, 14.5], [4.02, 5.1, 14.5], [3.9, 2.2, 14.55], [7.24, 5.25, 14.55], [1.86, 3.73, 15.13], [3.71, 0.19, 15.84], [0.0, 7.26, 15.84], [3.71, 3.73, 15.84], [0.0, 3.72, 15.84], [5.57, 3.73, 16.54], [0.19, 5.25, 17.13], [3.52, 2.2, 17.13], [3.4, 5.1, 17.17], [0.31, 2.35, 17.17], [5.57, 0.0, 17.19], [1.86, 0.0, 17.29], [5.51, 5.46, 18.27], [5.62, 1.99, 18.27], [1.8, 5.72, 18.64], [1.91, 1.73, 18.64], [5.57, 3.73, 19.62], [1.86, 3.73, 19.72], [7.12, 6.08, 19.74], [4.02, 1.37, 19.74], [3.9, 5.93, 19.78], [7.24, 1.52, 19.78], [1.86, 0.0, 20.37], [3.71, 3.92, 21.07], [0.0, 3.53, 21.07], [3.71, 0.01, 21.07], [0.0, 7.44, 21.07], [5.57, 0.0, 21.78], [0.19, 1.52, 22.36], [3.52, 5.93, 22.36], [3.4, 1.37, 22.41], [0.31, 6.08, 22.41], [5.57, 3.73, 22.42], [1.86, 3.73, 22.52], [5.52, 1.78, 23.49], [5.63, 5.66, 23.55], [1.8, 2.01, 23.88], [1.9, 5.45, 23.9], [5.63, 0.03, 24.88], [1.87, 0.0, 25.15], [7.11, 2.55, 24.81], [4.0, 5.14, 25.07], [3.91, 2.21, 24.98], [7.27, 5.24, 24.97], [1.87, 3.7, 25.64], [3.85, 0.24, 26.16], [7.35, 7.18, 26.28], [3.66, 3.73, 26.45], [0.04, 3.65, 26.36], [5.57, 3.68, 26.97], [0.11, 5.29, 27.5], [3.63, 2.07, 27.55], [3.52, 5.05, 27.79], [0.15, 2.0, 27.36], [5.55, 7.35, 27.71], [5.57, 5.36, 28.62], [5.61, 1.92, 28.56], [6.34, 3.62, 29.7], [6.48, 3.56, 48.92], [5.88, 1.98, 48.47], [1.36, 1.06, 48.61], [6.9, 0.52, 48.62], [0.82, 5.6, 47.23], [0.09, 3.75, 47.18], [6.88, 6.88, 47.14], [1.54, 2.32, 47.03], [7.11, 0.46, 45.6], [5.05, 5.01, 45.49], [5.64, 1.87, 45.47], [6.42, 3.74, 45.41], [1.31, 2.35, 43.98], [3.17, 3.13, 43.88], [0.04, 3.72, 43.89], [0.86, 5.37, 43.79], [6.43, 3.5, 42.36], [5.61, 1.85, 42.26], [1.32, 1.26, 42.27], [6.88, 0.48, 42.17], [0.84, 5.6, 40.74], [0.06, 3.74, 40.64], [6.9, 6.88, 40.65], [1.54, 2.33, 40.54], [7.11, 0.46, 39.12], [5.04, 5.02, 39.02], [5.63, 1.87, 39.03], [6.41, 3.74, 38.92], [1.31, 2.35, 37.5], [3.17, 3.13, 37.4], [0.04, 3.72, 37.41], [0.86, 5.37, 37.3], [6.43, 3.5, 35.88], [5.61, 1.86, 35.77], [1.32, 1.26, 35.79], [6.87, 0.48, 35.69], [0.85, 5.61, 34.26], [0.07, 3.74, 34.17], [6.9, 6.87, 34.19], [1.55, 2.32, 34.08], [7.1, 0.48, 32.67], [5.07, 4.96, 32.53], [5.65, 1.9, 32.5], [6.42, 3.72, 32.48], [1.28, 2.35, 31.01], [3.12, 2.92, 31.03], [0.14, 3.79, 30.97], [0.94, 5.38, 30.83], [2.77, 7.29, 48.92], [2.16, 5.71, 48.47], [5.07, 4.79, 48.61], [3.18, 4.25, 48.62], [4.53, 1.87, 47.23], [3.8, 0.02, 47.18], [3.17, 3.16, 47.14], [5.26, 6.05, 47.03], [3.4, 4.18, 45.6], [1.33, 1.28, 45.49], [1.92, 5.6, 45.47], [2.7, 0.01, 45.41], [5.02, 6.07, 43.98], [6.89, 6.85, 43.88], [3.75, 7.44, 43.89], [4.58, 1.64, 43.79], [2.72, 7.23, 42.36], [1.9, 5.58, 42.26], [5.03, 4.99, 42.27], [3.16, 4.21, 42.17], [4.55, 1.88, 40.74], [3.77, 0.01, 40.64], [3.19, 3.16, 40.65], [5.26, 6.05, 40.54], [3.4, 4.19, 39.12], [1.33, 1.29, 39.02], [1.91, 5.6, 39.03], [2.69, 0.01, 38.92], [5.02, 6.07, 37.5], [6.89, 6.85, 37.4], [3.75, 7.44, 37.41], [4.58, 1.64, 37.3], [2.72, 7.23, 35.88], [1.9, 5.58, 35.78], [5.03, 4.99, 35.79], [3.17, 4.21, 35.68], [4.55, 1.87, 34.25], [3.78, 7.45, 34.2], [3.19, 3.15, 34.17], [5.25, 6.04, 34.04], [3.42, 4.16, 32.61], [1.3, 1.33, 32.52], [1.93, 5.56, 32.5], [2.67, 0.01, 32.46], [5.06, 6.09, 30.99], [7.05, 6.65, 31.19], [3.97, 0.06, 31.22], [4.57, 1.64, 30.7]], "relaxed_positions_A": [[1.86, 7.44, 7.08], [1.82, 5.82, 8.36], [1.9, 1.61, 8.36], [1.86, 3.72, 9.1], [7.25, 5.87, 9.41], [3.88, 1.57, 9.4], [3.83, 5.86, 9.37], [7.31, 1.58, 9.36], [1.86, 7.45, 9.98], [3.6, 3.93, 10.63], [0.11, 3.52, 10.63], [3.77, 0.02, 10.54], [7.37, 7.42, 10.54], [5.57, 7.45, 11.31], [0.18, 1.53, 11.92], [3.53, 5.93, 11.92], [3.42, 1.3, 12.0], [0.3, 6.17, 12.01], [5.57, 3.73, 11.72], [1.85, 3.73, 11.98], [5.52, 1.73, 13.02], [5.62, 5.72, 13.02], [1.8, 1.94, 13.39], [1.91, 5.51, 13.39], [5.57, 0.0, 14.39], [1.86, 0.0, 14.49], [7.12, 2.35, 14.5], [4.02, 5.1, 14.5], [3.9, 2.2, 14.55], [7.24, 5.25, 14.55], [1.86, 3.73, 15.13], [3.71, 0.19, 15.84], [0.0, 7.26, 15.84], [3.71, 3.73, 15.84], [0.0, 3.72, 15.84], [5.57, 3.73, 16.54], [0.19, 5.25, 17.13], [3.52, 2.2, 17.13], [3.4, 5.1, 17.17], [0.31, 2.35, 17.17], [5.57, 0.0, 17.19], [1.86, 0.0, 17.29], [5.51, 5.46, 18.27], [5.62, 1.99, 18.27], [1.8, 5.72, 18.64], [1.91, 1.73, 18.64], [5.57, 3.73, 19.62], [1.86, 3.73, 19.72], [7.12, 6.08, 19.74], [4.02, 1.37, 19.74], [3.9, 5.93, 19.78], [7.24, 1.52, 19.78], [1.86, 0.0, 20.37], [3.71, 3.92, 21.07], [0.0, 3.53, 21.07], [3.71, 0.01, 21.07], [0.0, 7.44, 21.07], [5.57, 0.0, 21.78], [0.19, 1.52, 22.36], [3.52, 5.93, 22.36], [3.4, 1.37, 22.41], [0.31, 6.08, 22.41], [5.57, 3.73, 22.42], [1.86, 3.73, 22.52], [5.52, 1.78, 23.47], [5.63, 5.67, 23.53], [1.8, 2.01, 23.88], [1.9, 5.44, 23.9], [5.63, 0.03, 24.86], [1.86, 0.0, 25.13], [7.11, 2.54, 24.8], [4.0, 5.15, 25.07], [3.91, 2.21, 24.97], [7.26, 5.23, 24.97], [1.87, 3.7, 25.64], [3.85, 0.22, 26.14], [7.34, 7.19, 26.26], [3.66, 3.72, 26.43], [0.03, 3.66, 26.35], [5.57, 3.68, 26.97], [0.1, 5.29, 27.49], [3.62, 2.05, 27.53], [3.51, 5.01, 27.8], [0.14, 2.01, 27.36], [5.54, 7.35, 27.69], [5.55, 5.36, 28.61], [5.6, 1.92, 28.54], [6.33, 3.63, 29.68], [6.49, 3.57, 48.92], [5.88, 1.99, 48.47], [1.37, 1.07, 48.61], [6.9, 0.53, 48.62], [0.83, 5.6, 47.23], [0.1, 3.75, 47.17], [6.89, 6.89, 47.14], [1.55, 2.33, 47.02], [7.12, 0.46, 45.59], [5.05, 5.01, 45.49], [5.64, 1.88, 45.47], [6.42, 3.74, 45.41], [1.31, 2.35, 43.98], [3.18, 3.13, 43.88], [0.04, 3.72, 43.89], [0.87, 5.37, 43.78], [6.44, 3.51, 42.36], [5.61, 1.86, 42.25], [1.32, 1.27, 42.26], [6.88, 0.49, 42.16], [0.84, 5.61, 40.74], [0.06, 3.74, 40.63], [6.9, 6.89, 40.64], [1.55, 2.33, 40.54], [7.12, 0.47, 39.12], [5.05, 5.02, 39.01], [5.63, 1.88, 39.02], [6.41, 3.74, 38.92], [1.31, 2.35, 37.49], [3.18, 3.13, 37.39], [0.04, 3.72, 37.4], [0.87, 5.37, 37.3], [6.44, 3.51, 35.87], [5.61, 1.86, 35.76], [1.32, 1.27, 35.79], [6.88, 0.49, 35.69], [0.85, 5.61, 34.26], [0.07, 3.74, 34.15], [6.9, 6.87, 34.18], [1.55, 2.32, 34.07], [7.1, 0.49, 32.67], [5.07, 4.97, 32.51], [5.64, 1.91, 32.49], [6.43, 3.72, 32.47], [1.29, 2.35, 31.0], [3.14, 2.93, 31.0], [0.14, 3.79, 30.94], [0.95, 5.39, 30.82], [2.78, 7.29, 48.92], [2.17, 5.71, 48.47], [5.08, 4.79, 48.61], [3.19, 4.25, 48.62], [4.54, 1.88, 47.23], [3.81, 0.03, 47.17], [3.18, 3.16, 47.14], [5.26, 6.05, 47.02], [3.4, 4.19, 45.59], [1.34, 1.29, 45.49], [1.93, 5.6, 45.47], [2.71, 0.02, 45.41], [5.03, 6.08, 43.98], [6.89, 6.86, 43.88], [3.76, 7.45, 43.89], [4.58, 1.64, 43.78], [2.73, 7.23, 42.36], [1.9, 5.58, 42.25], [5.03, 4.99, 42.26], [3.17, 4.21, 42.16], [4.56, 1.88, 40.74], [3.78, 0.02, 40.63], [3.19, 3.16, 40.64], [5.26, 6.06, 40.54], [3.41, 4.19, 39.12], [1.34, 1.3, 39.01], [1.92, 5.6, 39.02], [2.7, 0.02, 38.92], [5.03, 6.08, 37.49], [6.89, 6.86, 37.39], [3.76, 7.45, 37.4], [4.58, 1.64, 37.3], [2.73, 7.23, 35.87], [1.9, 5.58, 35.77], [5.04, 4.99, 35.78], [3.17, 4.22, 35.67], [4.56, 1.87, 34.24], [3.79, 7.45, 34.18], [3.19, 3.15, 34.16], [5.25, 6.04, 34.03], [3.42, 4.16, 32.6], [1.31, 1.34, 32.51], [1.93, 5.56, 32.49], [2.67, 0.01, 32.46], [5.07, 6.1, 30.98], [7.05, 6.67, 31.18], [3.95, 0.05, 31.18], [4.58, 1.63, 30.69]], "largest_force_eV_per_A": 0.047}, "notes_on_the_results": {"warnings": ["Y₃TaO₇'s bare levels, and so the dipole, are those of its partly filled plane, and may be far from a real surface's. So may the line-up, where the crystals hardly bond."]}, "run_times": ["structure search with the learned potential PET-MAD and D3 (184 atoms): 444 s on 16 vCPUs (AMD EPYC).", "r²SCAN+rVV10 potentials and edges of a bulk crystal in our DFT code, 2 runs (16 to 22 atoms): 10 to 15 s each on 16 vCPUs (AMD EPYC).", "HSE06 band edges of a bulk crystal in our DFT code (22 atoms): 13 s on 60 vCPUs (AMD EPYC).", "HSE06 band edges of a bulk crystal in our DFT code (16 atoms): 16 s on 16 vCPUs (AMD EPYC).", "r²SCAN+rVV10 relaxation of a slab in our DFT code, 5 runs (88 to 184 atoms): 39 to 400 s each on 16 vCPUs (AMD EPYC).", "r²SCAN+rVV10 single point of a slab in our DFT code, 5 runs (88 to 184 atoms): 65 to 336 s each on 16 vCPUs (AMD EPYC)."]}